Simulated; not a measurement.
{"formula": "SrSb2F10", "space_group": "Cc", "property": "Bader charges", "method": {"name": "r²SCAN+rVV10, with Bader's analysis of the density", "program": "our DFT code", "known_error": "In our tests on over 100 crystals, our DFT code's and VASP's mean charges of an element differed by 0.01 e in the median, and by about 0.3 e at most, in perchlorates, where our DFT code's match a calculation with all the electrons."}, "notes": ["Sites are numbered by element in the order of the structure's list, and are given only where an element's atoms differ by 0.05 e or more.", "A Bader charge is not an oxidation state: in a salt it's usually smaller, and in an alloy it also counts how the atoms share the space.", "Our own script averages the atoms' charges, and gives any maximum of the density on a bond between two like atoms of a non-metal or metalloid to those atoms.", "The values leave out spin–orbit coupling.", "The remaining notes are on the crystal's structure and ground state.", "The gap of a halide in r²SCAN+rVV10 is typically 25 to 35% too narrow, by our tests."], "values": {"mean_charges_e": {"Sr": 1.77, "Sb": 2.84, "F": -0.74}, "charges_of_unlike_sites_e": {"Sb1": 2.27, "Sb2": 3.41, "F1": -0.77, "F2": -0.76, "F3": -0.77, "F4": -0.79, "F5": -0.72, "F6": -0.71, "F7": -0.71, "F8": -0.73, "F9": -0.73, "F10": -0.74}, "mean_basin_volumes_Å3": {"Sr": 16.9, "Sb": 13.2, "F": 14.6}}, "structure": {"cell": {"a": 17.475, "b": 4.732, "c": 10.019, "beta": 113.79}, "sites": [["Sr", "4a", 0, 0.0448, 0], ["Sb", "4a", 0.137, 0.4551, 0.3158], ["Sb", "4a", 0.3323, 0.0087, 0.6672], ["F", "4a", 0.0417, 0.4491, 0.6251], ["F", "4a", 0.0474, 0.266, 0.3544], ["F", "4a", 0.106, 0.2574, 0.936], ["F", "4a", 0.1248, 0.0549, 0.2156], ["F", "4a", 0.2379, 0.2492, 0.5978], ["F", "4a", 0.2871, 0.224, 0.2686], ["F", "4a", 0.2884, 0.2125, -0.0019], ["F", "4a", 0.3832, 0.2321, 0.8391], ["F", "4a", 0.3878, 0.2401, 0.5776], ["F", "4a", 0.429, 0.2309, 0.242]], "relaxed_in": "r²SCAN+rVV10", "starting_structure": "a guess, made by putting other elements into another crystal's structure, and relaxing or resizing it with learned potentials"}, "ground_state": {"method": "r²SCAN+rVV10", "program": "our DFT code", "energy_above_hull_meV_per_atom": 9, "magnetic_order": "none"}, "run_times": {"this_property": ["Our DFT code, r²SCAN+rVV10 single point with Bader charges (26 atoms, 108 k-points): 33 s on 16 vCPUs (AMD EPYC)."]}}